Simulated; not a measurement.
{"series": "Single impacts of Ar on graphite(0001), at 45° from the normal, aimed at point 2 of an evenly scattered sequence", "what_changes": "the impact's energy", "about": "These values are gathered from the members' own records, and the series may have further members that aren't given here. A pair of members is compared in the methods that have both. The methods disagree on it if two put it in opposite orders, each by more than any stated margin, and it's otherwise too close to tell if one is within that margin. Signs are counted likewise. A percentage is null where the mean size is within the margin. Agreement between methods doesn't show that they're right.", "quantities": [{"quantity": "the share of its energy that the projectile takes away, in %", "methods_and_checks": ["Each value is from one trajectory of a neutral atom into a slab at rest, by Born–Oppenheimer dynamics in VASP in the functional that is named. In r²SCAN this method passed our check against measured scattering and trapping of noble gases on graphite, which doesn't test damage or sputtering. The periodic cells are small, which can change what leaves and the damage. Such cells were tested against much larger ones with Ar, on a learned potential. Where either cell lost an atom off its top, both lost as many in about 70%. The counts of broken bonds differed by 28% of their mean. Bonds are judged by distance."], "members": [{"member": "5 eV", "note": "In r²SCAN: The Ar is reflected, and keeps 2.69 eV (53.8% of its energy). Nothing else leaves within 231 fs. No bond is left broken or new. Its own record lists a doubt.", "r²SCAN": 53.8}, {"member": "14 eV", "note": "In r²SCAN: The Ar is reflected, and keeps 6.04 eV (43.1% of its energy). Nothing else leaves within 180 fs. No bond is left broken or new. Its own record lists a doubt.", "r²SCAN": 43.1}]}, {"quantity": "the projectile's greatest depth beneath the host's highest atom, in Å", "methods_and_checks": ["Each value is from one trajectory of a neutral atom into a slab at rest, by Born–Oppenheimer dynamics in VASP in the functional that is named. In r²SCAN this method passed our check against measured scattering and trapping of noble gases on graphite, which doesn't test damage or sputtering."], "members": [{"member": "5 eV", "note": "Its own record lists a doubt.", "r²SCAN": -2.01}, {"member": "14 eV", "note": "Its own record lists a doubt.", "r²SCAN": -1.63}]}, {"quantity": "the greatest kinetic energy of any of the slab's atoms, in eV", "methods_and_checks": ["Each value is from one trajectory of a neutral atom into a slab at rest, by Born–Oppenheimer dynamics in VASP in the functional that is named. In r²SCAN this method passed our check against measured scattering and trapping of noble gases on graphite, which doesn't test damage or sputtering."], "members": [{"member": "5 eV", "note": "Its own record lists a doubt.", "r²SCAN": 0.43}, {"member": "14 eV", "note": "Its own record lists a doubt.", "r²SCAN": 1.31}]}, {"quantity": "the potential energy at the step with the greatest force on the projectile, in eV", "methods_and_checks": ["Single points in VASP on structures from one r²SCAN trajectory for each member, counted from the slab at rest and the projectile far away. All the methods share those structures, and what an impact leaves is partly chance, so their agreement doesn't make a jump between members a trend. No such energy has been checked against a measurement."], "members": [{"member": "5 eV", "note": "Its own record lists a doubt.", "r²SCAN": 1.75, "r²SCAN+rVV10": 1.61, "PBEsol": 1.59, "RPBE": 2.03}, {"member": "14 eV", "note": "Its own record lists a doubt.", "r²SCAN": 4.31, "r²SCAN+rVV10": 4.14, "PBEsol": 3.92, "RPBE": 4.65}], "agreement": {"margin": 0.2, "all methods": {"on_each_member's_sign": {"agree": 2, "disagree": 0}, "on_each_pair's_order": {"agree": 1, "disagree": 0}}, "r²SCAN+rVV10 against r²SCAN": {"on_each_member's_sign": {"agree": 2, "disagree": 0}, "on_each_pair's_order": {"agree": 1, "disagree": 0}, "mean_difference": -0.155, "mean_absolute_difference_as_percent_of_the_mean_size": 5.1, "mean_absolute_difference_in_changes_between_members_as_percent_of_their_mean_size": 1.2}, "PBEsol against r²SCAN": {"on_each_member's_sign": {"agree": 2, "disagree": 0}, "on_each_pair's_order": {"agree": 1, "disagree": 0}, "mean_difference": -0.275, "mean_absolute_difference_as_percent_of_the_mean_size": 9.1, "mean_absolute_difference_in_changes_between_members_as_percent_of_their_mean_size": 9.0}, "RPBE against r²SCAN": {"on_each_member's_sign": {"agree": 2, "disagree": 0}, "on_each_pair's_order": {"agree": 1, "disagree": 0}, "mean_difference": 0.31, "mean_absolute_difference_as_percent_of_the_mean_size": 10.2, "mean_absolute_difference_in_changes_between_members_as_percent_of_their_mean_size": 2.3}}}]}